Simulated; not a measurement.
{"reaction": "SiH(N(CH3)2)3 + CH3SH → Si(N(CH3)2)3(SCH3) + H2", "what": "Protolysis in the gas: the CH3S of CH3SH takes the place of H on Si, and that leaves with its H.", "about": "One reaction of two uncharged molecules in the gas. The first is a precursor for atomic layer or chemical vapour deposition, a fragment of one or the product of its earlier exchanges, and the other a co-reactant, etchant, by-product or radical that it may meet. Such reactions run where doses overlap, and are only analogues of those on a surface. The reaction was listed by rule, so the same pair may react faster in another way, and its molecules may never have been made. Each is taken as a monomer, though some, such as BH3 and many of Al's, dimerise. Formulas show which atoms are joined, and no multiple bonds.", "method": {"program": "PySCF 2.15.1, in Gaussian basis sets with density fitting. Elements beyond Kr have scalar-relativistic core potentials, and lighter ones no relativity.", "search": "The learned potential OrbMol-v2 searched each molecule's shapes, conformers and spins. It sought the path from random guesses with the bonds half made, and by drawing the free molecules together, and followed each saddle down on both sides. Isomers of one complex are taken to interconvert freely.", "structures": "The lowest few forms of each molecule and the lowest path's saddles were relaxed in ωB97X-D3(BJ), in def2-TZVP with def2-SVP on C and H. So were that path's intermediates, and the reactants' complex and the deepest one where the potential binds them by over 34 kJ/mol, in one whole spin. That functional also gave the harmonic vibrations (by finite differences), the dipoles, the Mayer bond orders and the Hirshfeld charges, whose free atoms are spherical, spin-restricted Hartree–Fock ones.", "energies": "Single points on those structures in def2-TZVPD, with no counterpoise correction. ωB97M-V is the main method, and each molecule has the spin that is lowest in it. Open shells are unrestricted, and so is a singlet saddle, pair's complex or molecule with a partly filled d shell, where ωB97X-D3(BJ) finds that lower. Those states were tested for stability only in that functional, from which the others start. The d⁰ molecules of Cr, Ru and Os were tested too, unless a doubt says otherwise, but are taken as open shells only where all four functionals prefer that by 8 kJ/mol or more, since exact exchange favours it. Other singlet molecules are restricted and untested. r²SCAN has no exact exchange, and usually puts barriers too low. Spin–orbit coupling is left out, but for the levels of free O, OH and halogen atoms, which are from separate first-order PBE0 runs in our DFT code.", "thermal_terms": "Ideal gases at 1 bar, of rigid rotors with unscaled harmonic vibrations, each in one conformer. The entropy of modes under about 100 cm⁻¹ is damped by Grimme's formula. All the methods share these terms.", "rates": "Transition-state theory from the free reactants over each saddle, with Eckart's tunnelling. That is in series with their meeting, as hard spheres 5 Å across, and with the products' parting, by detailed balance with such a meeting (or for a single product, with its falling apart at kT/h). They're forward rates, in the limit of high pressure, with any complex in a steady state. An error of 10 kJ/mol changes one eightfold at 300 °C. The shared entropies' error can be tenfold too, and isn't in the spread."}, "known_errors": ["Against measurements on small molecules, ωB97M-V missed three of our five marks. Its reaction enthalpies are off by 7 kJ/mol on average (8%) in 27 cases with no transition metal, which passed, and by 20 (24%) in 14 with one, which missed. Its 16 rates of abstraction are off threefold on average, which passed. Its 12 other rates are off twentyfold, and their changes between like cases by 106%, which missed. The worst are its only two of transition metals: Ti(NMe2)4 with NH3 is ten million times too slow, for no known reason, and Fe(CO)4 with H2, which changes spin, 20,000 times too fast. Its 20 activation energies are off by 7 kJ/mol (42%), which missed. In that order CCSD(T), which lacks that Ti case, is off by 6%, 16%, elevenfold, eightfold and 21%. Four more cases have no calculated rate. Nearly all the rates are of silanes and germanes, and none is of Mo, W, Ru, Rh or Ir, nor of an exchange between centres, a silylation, an addition to an oxo or a transfer of O.", "In 47 random cases with a rate, most of them small, a separate search from other random starts gave one over ten times higher in 1 (2%), by 300,000 times, and over ten times lower in 2.", "DFT refines only the potential's lowest saddle for a stage, unless that fails. "], "molecules": {"SiH(N(CH3)2)3": {"spin": "singlet", "reacting_bonds": ["Si–H 1.49 Å, order 0.97"], "charges_e": ["Si +0.41"], "dipole_D": 1.03, "symmetry_number": 3}, "CH3SH": {"spin": "singlet", "reacting_bonds": ["H–S 1.34 Å, order 0.98"], "dipole_D": 1.59, "symmetry_number": 1}, "Si(N(CH3)2)3(SCH3)": {"spin": "singlet", "reacting_bonds": ["Si–S 2.14 Å, order 1.12"], "charges_e": ["Si +0.41"], "dipole_D": 1.79, "symmetry_number": 1}, "H2": {"spin": "singlet", "reacting_bonds": ["H–H 0.76 Å, order 1.00"], "dipole_D": 0.0, "symmetry_number": 2}}, "reaction_enthalpy_at_298_K_kJ_mol": {"ωB97M-V": -56.7, "PW6B95-D3(BJ)": -60.5, "PBE0-D3(BJ)": -58.5, "r²SCAN-D4": -61.1, "range": "4.4 kJ/mol, 7% of their mean size", "signs": "agree"}, "of_which_zero_point_kJ_mol": -10.5, "reaction_entropy_at_298_K_J_mol_K": -52.5, "ωB97M-V_reaction_free_energy_at_1_bar_kJ_mol": {"100 °C": -36.9, "200 °C": -31.8, "300 °C": -27.1, "400 °C": -22.5}, "paths": [{"whole_spin": "singlet", "tries": 224, "path": "The lowest found. A lower one may exist.", "stages": [{"saddle_between": "the reactants' complex and the products' complex, by descents on the potential, whose saddle is like this one", "imaginary_mode_cm-1": "894i", "enthalpy_over_the_free_reactants_at_298_K_kJ_mol": {"ωB97M-V": 173.0, "PW6B95-D3(BJ)": 159.3, "PBE0-D3(BJ)": 153.3, "r²SCAN-D4": 149.4, "range": "23.6 kJ/mol, 15% of their mean size", "signs": "agree"}, "of_which_zero_point_kJ_mol": 0.7, "entropy_at_298_K_J_mol_K": -187.7, "parting": ["Si–H 1.78 Å, order 0.37", "H–S 1.72 Å, order 0.33"], "forming": ["Si–S 2.54 Å, order 0.66", "H–H 0.92 Å, order 0.46"], "other_bonds_between_the_two": ["Si–H 1.86 Å, order 0.17"], "charge_on_the_first_reactants_atoms_e": 0.12, "structure_Å": "C 0.00 0.00 0.00; H 0.46 0.09 -1.00; H -0.14 1.02 0.40; H 0.71 -0.53 0.65; N -1.27 -0.71 -0.06; C -2.19 -0.07 -0.96; H -3.16 -0.60 -0.98; H -1.81 -0.04 -2.00; H -2.39 0.97 -0.65; Si -1.34 -2.34 0.58; H -3.06 -2.03 0.22; N -0.63 -2.11 2.11; C -0.85 -0.94 2.94; H 0.11 -0.48 3.25; H -1.43 -0.19 2.39; H -1.40 -1.19 3.86; C 0.04 -3.19 2.81; H 0.34 -3.98 2.11; H 0.95 -2.81 3.30; H -0.60 -3.65 3.59; N -0.61 -3.36 -0.58; C -0.27 -4.77 -0.44; H -0.75 -5.37 -1.23; H 0.82 -4.91 -0.52; H -0.60 -5.17 0.53; C -0.17 -2.86 -1.87; H -0.60 -3.45 -2.69; H -0.47 -1.81 -2.01; H 0.93 -2.91 -1.96; C -3.47 -3.34 2.81; H -3.69 -2.30 2.49; H -2.79 -3.29 3.67; H -4.41 -3.81 3.12; S -2.73 -4.27 1.45; H -3.11 -2.91 0.47"}]}], "rates": {"°C": [100, 200, 300, 400], "log10_rate_constant_cm3_per_molecule_and_s": {"ωB97M-V": [-40.2, -34.9, -31.4, -28.9], "PW6B95-D3(BJ)": [-38.2, -33.4, -30.1, -27.8], "PBE0-D3(BJ)": [-37.4, -32.7, -29.6, -27.4], "r²SCAN-D4": [-36.9, -32.3, -29.3, -27.1], "range": [3.3, 2.6, 2.1, 1.8]}, "ωB97M-V_log10_chance_per_collision": [-30.7, -25.5, -22.1, -19.6], "ωB97M-V_limited_at_300_°C_by": "a saddle", "ωB97M-V_tunnelling_factor_at_the_highest_saddle": [1.7, 1.4, 1.2, 1.2]}, "run_times": ["search over shapes, conformers and spins, with the learned potential OrbMol-v2, 2 runs (29 to 33 atoms): 83 to 140 s each on 16 vCPUs (AMD EPYC).", "ωB97X-D3(BJ) relaxations and vibrations, and single points in four functionals, in PySCF, 2 runs (29 to 33 atoms): 1,733 to 3,047 s each on 16 vCPUs (AMD EPYC).", "search over shapes, conformers and spins, with the learned potential OrbMol-v2, 2 runs (2 to 6 atoms): 12 to 18 s each on 4 vCPUs (AMD EPYC, Intel Xeon).", "ωB97X-D3(BJ) relaxations and vibrations, and single points in four functionals, in PySCF, 2 runs (2 to 6 atoms): 8 to 39 s each on 4 vCPUs (AMD EPYC).", "search for a reaction's path, with the learned potential OrbMol-v2, 2 runs (35 atoms): 2,129 to 2,535 s each on 16 vCPUs (AMD EPYC).", "ωB97X-D3(BJ) saddle search and vibrations, and single points in four functionals, in PySCF (35 atoms): 5,773 s on 16 vCPUs (AMD EPYC)."]}